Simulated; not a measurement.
{"subject": "Diffusion of the Al interstitial along the Σ5 (210)[001] symmetric tilt boundary of Al3Sc (L12)", "series": ["Interstitials diffusing along the Σ5 (210)[001] symmetric tilt boundary of Al3Sc (L12), in which the moving element changes", "Diffusion of the Al interstitial along grain boundaries of Al3Sc (L12), in which the boundary changes"], "method": "Plane-wave PAW r²SCAN, at a cutoff of 330 eV, with no spin–orbit coupling, zero-point energy, tunnelling or entropy. The periodic cell has 168 sites and one defect, 9.1 Å from its images. Its size is fixed, as are the atoms at its second boundary, 13.2 Å away. The perfect crystal's cell has 108 sites, and meshes that are about as dense. A learned potential proposed the defect's forms and the hops between them, some of several atoms at once, within about 4.5 Å of the boundary. An optimiser of ours then relaxed on r²SCAN's forces the forms that might be lowest, and the forms and saddles of the lowest routes, aiming at 0.03 eV/Å, on 3 k-points and with a Gaussian smearing of 0.25 eV. Those runs had no spin. Each relaxed hop was traced from end to end, in steps that move no atom by more than about 1 Å, so a short one may have no points but its ends and its top. No frequencies were calculated. Each energy is a single point on 18 k-points, with a search for lower electronic states, extrapolated from a smearing of 0.15 eV. There the program solves a few k-points and interpolates to the rest, and the search's trials take a coarser mesh. The other methods are such single points on r²SCAN's deciding structures, on 18 k-points, scaled to their own volume of Al3Sc: PBEsol (300 eV, lengths × 0.9961) and RPBE (300 eV, lengths × 1.0128). Lengths, charges and moments are r²SCAN's. A route is a chain of hops that carries the defect on without end, at least partly along the named direction, and its migration barrier is its highest point over that defect's lowest form. Forms with Al on the other element's site, beside an extra atom of that, were sought too, and a barrier counts from one if it's lowest. Hops to them weren't sought systematically, though any that turned up count, and that atom wasn't followed away. The clean boundary has the crystal's composition, and a strongly bound defect may mean that a real one doesn't. Each migration barrier counts from the lowest state in its own cell, so where the boundary binds the mover it can have a higher one than the crystal and still carry more.", "known_errors": "In random cases without a gap, a second search, twice as hard and on another potential, changed the easiest direction's value by 0.03 eV on average (2% of the mean value), and by over 0.1 eV in 4 of 32, and the other direction's by 0.02 eV on average (1% of the mean value), and by over 0.1 eV in 3 of 32. In tests, mostly of metals' grain boundaries, a new search in a cell of about twice the area changed the easiest direction's value by 0.15 eV on average (8% of the mean value), and by over 0.1 eV in 7 of 12, and the other direction's by 0.13 eV on average (6% of the mean value), and by over 0.1 eV in 3 of 11. One ordered boundary or interface at 0 K isn't a real one, which is more disordered and has many routes.", "lab_check": "Too few measurements could be compared to pass or fail our migration barriers in conducting compounds. The mean error of r²SCAN was 1.56 eV for 3 loosely measured activation energies of guests in films of TiN (205% of their size, with all of ours too high). Such measurements disagree widely, and a film may have open gaps between its grains.", "clean_boundary": {"method": "r²SCAN", "crystal": "L12", "sigma": 5, "disorientation_deg": 36.87, "energy_J_m2": 0.9, "excess_volume_A": 0.41, "work_of_separation_J_m2": 2.28, "roomiest_hole_radius_A": 2.34, "roomiest_hole_radius_in_the_bulk_A": 2.04, "repeat_in_coincidence_cells": 1, "found_by": "A search of 1,721 trials on interatomic potentials, ranked by the learned PET-MAD, varied the grains' slide, the boundary's number of atoms and its repeat, at the crystal's composition. r²SCAN relaxed the lowest candidates, and this is the lowest of those that ended soundly, or the simplest that ties with it. Another form lies within 3% of its energy."}, "in_the_perfect_crystal": [{"defect": "the Al interstitial", "searched": {"PET-MAD": {"starts": 114, "forms": 3, "paths": 89}, "r²SCAN": {"forms": 3, "paths": 1, "further_tops_looked_at": 4}}, "forms": [{"form": "A", "atoms_between_sites": ["Al"], "Al_atom_farthest_off_a_site": {"neighbours_A": {"Al": [2.52, 2.53, 2.53, 2.53, 2.53, 2.53]}, "next_atom_beyond_those_A": 3.45, "Voronoi_volume_A3": 15.5, "from_the_nearest_Al_site_A": 2.01}, "host_atoms_well_off_their_sites": 1, "over_the_lowest_form_eV": {"r²SCAN": 0.0}}, {"form": "B", "atoms_between_sites": ["Al", "Al"], "Al_atom_farthest_off_a_site": {"neighbours_A": {"Al": [2.42, 2.52, 2.52, 2.52, 2.52, 2.87], "Sc": [3.02, 3.02, 3.02, 3.02]}, "next_atom_beyond_those_A": 4.1, "Voronoi_volume_A3": 14.9, "from_the_nearest_Al_site_A": 1.23}, "host_atoms_well_off_their_sites": 2, "over_the_lowest_form_eV": {"r²SCAN": 0.07}}, {"form": "C", "atoms_between_sites": ["Al", "Al"], "Al_atom_farthest_off_a_site": {"neighbours_A": {"Al": [2.18, 2.56, 2.56, 2.64, 2.65], "Sc": [2.35]}, "next_atom_beyond_those_A": 2.88, "Voronoi_volume_A3": 14.4, "from_the_nearest_Al_site_A": 1.09, "Bader_charge_e": -0.7}, "host_atoms_well_off_their_sites": 2, "over_the_lowest_form_eV": {"r²SCAN": 2.85}}], "main_hops": [{"hop": 1, "between_forms": ["B", "A"], "atoms_that_move_A": [["Al", 0.82]], "Al_at_the_top": {"neighbours_A": {"Al": [2.42, 2.52, 2.52, 2.52, 2.52, 2.87], "Sc": [3.02, 3.02, 3.02, 3.02]}, "next_atom_beyond_those_A": 4.1, "Voronoi_volume_A3": 14.9}, "top": "Its higher end, as no barrier was found between the two.", "top_over_its_two_ends_eV": {"r²SCAN": [0.0, 0.07]}, "top_over_the_lowest_form_eV": {"r²SCAN": 0.07}}], "lowest_route_in_any_direction": {"hops_in_a_repeat": 2, "repeat_A": 4.09, "highest_hop": 1, "migration_barrier_eV": {"r²SCAN": 0.07, "PBEsol": 0.04, "RPBE": 0.05}}}], "at_the_boundary": [{"defect": "the Al interstitial", "searched": {"PET-MAD": {"starts": 208, "forms": 11, "paths": 922}, "r²SCAN": {"forms": 8, "paths": 7, "further_tops_looked_at": 65}}, "forms": [{"form": "A", "atoms_between_sites": ["Al", "Al"], "Al_atom_farthest_off_a_site": {"height_A": 0.37, "neighbours_A": {"Al": [2.57, 2.63, 2.65, 2.74, 2.91, 3.12, 3.22, 3.31], "Sc": [2.76, 2.81, 2.86]}, "next_atom_beyond_those_A": 3.67, "Voronoi_volume_A3": 16.8, "from_the_nearest_Al_site_A": 1.67}, "host_atoms_well_off_their_sites": 2, "over_the_lowest_form_eV": {"r²SCAN": 0.0}}, {"form": "B", "atoms_between_sites": ["Al"], "Al_atom_farthest_off_a_site": {"height_A": 0.67, "neighbours_A": {"Al": [2.6, 2.6, 2.68, 2.72, 2.72, 2.79, 2.8], "Sc": [2.69, 2.75, 2.78]}, "next_atom_beyond_those_A": 3.72, "Voronoi_volume_A3": 15.2, "from_the_nearest_Al_site_A": 2.23}, "host_atoms_well_off_their_sites": 1, "over_the_lowest_form_eV": {"r²SCAN": 0.21}}, {"form": "C", "atoms_between_sites": ["Al", "Al", "Al", "Al"], "Al_atom_farthest_off_a_site": {"height_A": 0.55, "neighbours_A": {"Al": [2.56, 2.63, 2.65, 2.72, 2.8, 2.83, 2.97], "Sc": [2.76, 2.81, 2.81]}, "next_atom_beyond_those_A": 3.5, "Voronoi_volume_A3": 15.8, "from_the_nearest_Al_site_A": 2.03}, "host_atoms_well_off_their_sites": 2, "over_the_lowest_form_eV": {"r²SCAN": 1.43}}, {"form": "D", "atoms_between_sites": ["Al", "Al", "Al"], "Al_atom_farthest_off_a_site": {"height_A": 0.71, "neighbours_A": {"Al": [2.53, 2.53, 2.67, 2.69, 2.73, 2.74, 2.8], "Sc": [2.66, 2.7, 2.75]}, "next_atom_beyond_those_A": 3.71, "Voronoi_volume_A3": 14.5, "from_the_nearest_Al_site_A": 2.25}, "host_atoms_well_off_their_sites": 3, "over_the_lowest_form_eV": {"r²SCAN": 1.43}}, {"form": "E", "atoms_between_sites": ["Al", "Al", "Al"], "Al_atom_farthest_off_a_site": {"height_A": 0.73, "neighbours_A": {"Al": [2.51, 2.53, 2.66, 2.68, 2.72, 2.75], "Sc": [2.67, 2.72, 2.79]}, "next_atom_beyond_those_A": 3.7, "Voronoi_volume_A3": 15.8, "from_the_nearest_Al_site_A": 2.24}, "host_atoms_well_off_their_sites": 3, "over_the_lowest_form_eV": {"r²SCAN": 1.55}}, {"form": "F", "atoms_between_sites": ["Al", "Sc"], "Al_atom_farthest_off_a_site": {"height_A": 2.03, "neighbours_A": {"Al": [2.4, 2.49, 2.5, 2.54, 2.74, 2.74], "Sc": [2.53, 2.9]}, "next_atom_beyond_those_A": 3.27, "Voronoi_volume_A3": 14.7, "from_the_nearest_Al_site_A": 1.95}, "host_atoms_well_off_their_sites": 2, "over_the_lowest_form_eV": {"r²SCAN": 2.73}}, {"form": "G", "antisites": ["Al on Sc"], "atoms_between_sites": ["Al", "Sc"], "Al_atom_farthest_off_a_site": {"height_A": 3.21, "neighbours_A": {"Al": [2.67, 2.76, 2.76, 2.81, 2.85, 2.85, 2.86, 2.9, 2.95, 3.05, 3.07], "Sc": [2.79]}, "next_atom_beyond_those_A": 3.88, "Voronoi_volume_A3": 16.4, "from_the_nearest_Al_site_A": 2.67}, "host_atoms_well_off_their_sites": 3, "over_the_lowest_form_eV": {"r²SCAN": 2.73}}], "main_hops": [{"hop": 1, "between_forms": ["A", "B"], "atoms_that_move_A": [["Al", 1.36]], "Al_at_the_top": {"height_A": 0.28, "neighbours_A": {"Al": [2.58, 2.58, 2.6, 2.68, 2.69, 2.84, 2.98], "Sc": [2.91, 3.2]}, "next_atom_beyond_those_A": 3.46, "Voronoi_volume_A3": 17.5}, "top": "Its higher end, as no barrier was found between the two.", "top_over_its_two_ends_eV": {"r²SCAN": [0.21, 0.0]}, "top_over_the_lowest_form_eV": {"r²SCAN": 0.21}}, {"hop": 2, "between_forms": ["D", "A"], "atoms_that_move_A": [["Al", 2.44], ["Al", 2.2]], "Al_at_the_top": {"height_A": 0.53, "neighbours_A": {"Al": [2.55, 2.58, 2.65, 2.72, 2.93], "Sc": [2.88, 3.17]}, "next_atom_beyond_those_A": 3.22, "Voronoi_volume_A3": 19.8}, "top_over_its_two_ends_eV": {"r²SCAN": [0.04, 1.47]}, "top_over_the_lowest_form_eV": {"r²SCAN": 1.47}}, {"hop": 3, "between_forms": ["D", "B"], "atoms_that_move_A": [["Al", 2.69], ["Al", 2.39], ["Al", 1.66]], "Al_at_the_top": {"height_A": 0.38, "neighbours_A": {"Al": [2.52, 2.62, 2.69, 2.71, 2.92, 3.14, 3.16], "Sc": [2.79, 2.83, 2.85]}, "next_atom_beyond_those_A": 3.77, "Voronoi_volume_A3": 17.0}, "top_over_its_two_ends_eV": {"r²SCAN": [0.27, 1.48]}, "top_over_the_lowest_form_eV": {"r²SCAN": 1.69}}], "lowest_route_along_[001]": {"hops_in_a_repeat": 2, "repeat_A": {"[001]": 4.09, "[1-20]": 0.0}, "highest_hop": 1, "migration_barrier_eV": {"r²SCAN": 0.21, "PBEsol": 0.29, "RPBE": 0.24}}, "lowest_route_along_[1-20]": {"hops_in_a_repeat": 6, "repeat_A": {"[001]": 16.35, "[1-20]": 9.14}, "highest_hop": 3, "migration_barrier_eV": {"r²SCAN": 1.69, "PBEsol": 1.47, "RPBE": 1.42}}}], "result": {"in the perfect crystal": {"migration_barrier_eV": {"r²SCAN": 0.07, "PBEsol": 0.04, "RPBE": 0.05}}, "along [001]": {"migration_barrier_eV": {"r²SCAN": 0.21, "PBEsol": 0.29, "RPBE": 0.24}}, "along [1-20]": {"migration_barrier_eV": {"r²SCAN": 1.69, "PBEsol": 1.47, "RPBE": 1.42}}, "segregation_energy_eV_negative_if_bound": {"r²SCAN": -2.58, "PBEsol": -2.93, "RPBE": -2.45}, "easiest_top_over_the_lowest_state_in_the_perfect_crystal_eV": {"r²SCAN": -2.36, "PBEsol": -2.64, "RPBE": -2.22}, "easiest_direction_less_the_perfect_crystal_eV": {"r²SCAN": 0.14, "PBEsol": 0.25, "RPBE": 0.18}, "agreement": "The methods agree on the sign. In r²SCAN, PBEsol and RPBE the migration barrier is higher along the boundary. They span 0.11 eV, or 44% of the largest.", "with_the_segregation_energy_counted": {"about": "That difference plus the segregation energy is the change in the activation energy of the flux that this defect carries, while it's dilute and in equilibrium with the perfect crystal. A strongly bound one soon fills its sites, and then gains less. Another defect may carry more.", "easiest_direction_less_the_perfect_crystal_eV": {"r²SCAN": -2.44, "PBEsol": -2.68, "RPBE": -2.27}, "agreement": "The methods agree on the sign. In r²SCAN, PBEsol and RPBE that flux has a lower activation energy along the boundary. They span 0.41 eV, or 15% of the largest."}, "log10_rates": {"about": "The common logarithm of (kT/h) exp(−E/kT), per second, with that migration barrier as E. The prefactor is assumed, and entropies and correlation are left out, so it may be off by a few powers of ten. It's for a defect that is already there.", "at_100_C": {"easiest direction": {"r²SCAN": 10.1, "PBEsol": 9.0, "RPBE": 9.6, "spread": 1.1}, "perfect crystal": {"r²SCAN": 11.9, "PBEsol": 12.4, "RPBE": 12.2, "spread": 0.5}}, "at_400_C": {"easiest direction": {"r²SCAN": 11.6, "PBEsol": 11.0, "RPBE": 11.4, "spread": 0.6}, "perfect crystal": {"r²SCAN": 12.6, "PBEsol": 12.8, "RPBE": 12.8, "spread": 0.2}}}}, "structures": {"of": "the Al interstitial, at the boundary, relaxed in r²SCAN", "cell_A": [[12.2598, 0.0, 0.0], [0.0, 9.1379, 0.0], [0.0, 0.0, 26.415]], "boundary_at_z_A": 13.21, "symbols": "Sc Sc Sc Sc Sc Sc Al Al Al Al Al Al Al Al Al Al Al Al Al Al Al Al Al Al Sc Sc Sc Sc Sc Sc Sc Sc Sc Sc Sc Sc Sc Sc Sc Sc Sc Sc Sc Sc Sc Sc Sc Sc Sc Sc Sc Sc Sc Sc Sc Sc Sc Sc Sc Sc Al Al Al Al Al Al Al Al Al Al Al Al Al Al Al Al Al Al Al Al Al Al Al Al Al Al Al Al Al Al Al Al Al Al Al Al Al Al Al Al Al Al Al Al Al Al Al Al Al Al Al Al Al Al Al Al Al Al Al Al Al Al Al Al Al Al Al Al Al Al Al Al Al Al Al Al Al Al Al Al Al Al Al Al Al Al Al Al Al Al Al Al Al Al Al Al Al Al Al Al Al Al Al Al Al Al Al Al Al", "lowest_form_A": [[0.0, 8.48, 0.87], [0.0, 3.91, 25.54], [4.09, 8.48, 0.87], [4.09, 3.91, 25.54], [8.17, 8.48, 0.87], [8.17, 3.91, 25.54], [2.04, 1.54, 0.22], [2.04, 4.02, 1.26], [0.0, 2.27, 1.93], [0.0, 6.84, 24.49], [2.04, 8.59, 25.15], [2.04, 6.11, 26.2], [6.13, 1.54, 0.22], [6.13, 4.02, 1.26], [4.09, 2.27, 1.93], [4.09, 6.84, 24.49], [6.13, 8.59, 25.15], [6.13, 6.11, 26.2], [10.22, 1.54, 0.22], [10.22, 4.02, 1.26], [8.17, 2.27, 1.93], [8.17, 6.84, 24.49], [10.22, 8.59, 25.15], [10.22, 6.11, 26.2], [0.0, 5.05, 2.96], [0.0, 1.41, 4.75], [0.0, 6.9, 6.59], [0.0, 3.24, 8.44], [0.06, 8.72, 10.33], [-0.11, 5.5, 12.33], [-0.08, 0.42, 14.21], [0.03, 4.08, 16.23], [-0.0, 7.71, 17.96], [0.0, 2.26, 19.83], [0.0, 5.93, 21.68], [0.0, 0.45, 23.44], [4.08, 5.05, 2.96], [4.08, 1.41, 4.75], [4.08, 6.9, 6.59], [4.08, 3.24, 8.44], [4.03, 8.72, 10.32], [4.2, 5.49, 12.33], [4.16, 0.42, 14.21], [4.05, 4.08, 16.22], [4.09, 7.71, 17.96], [4.09, 2.26, 19.83], [4.09, 5.93, 21.68], [4.09, 0.45, 23.44], [8.17, 5.05, 2.96], [8.17, 1.41, 4.73], [8.17, 6.9, 6.58], [8.17, 3.23, 8.42], [8.17, 8.75, 10.17], [8.17, 5.3, 12.33], [8.17, 0.6, 14.1], [8.17, 4.06, 16.18], [8.17, 7.72, 17.97], [8.17, 2.26, 19.82], [8.17, 5.93, 21.67], [8.17, 0.44, 23.44], [2.04, 6.94, 2.25], [2.04, 0.48, 2.86], [0.0, 7.82, 3.82], [2.04, 3.22, 3.88], [2.04, 5.96, 4.81], [2.04, 8.72, 5.66], [0.0, 4.15, 5.7], [2.04, 2.32, 6.61], [0.01, 0.5, 7.53], [2.04, 5.08, 7.58], [2.04, 7.84, 8.41], [2.04, 1.44, 9.4], [-0.02, 5.97, 9.35], [2.04, 4.13, 10.42], [2.04, 6.74, 10.88], [-0.1, 2.38, 11.18], [2.04, 1.03, 12.26], [3.6, 3.1, 13.58], [2.04, 7.67, 13.28], [2.04, 5.09, 14.36], [-0.01, 6.83, 15.15], [2.04, 2.1, 15.44], [2.04, 8.61, 16.09], [-0.02, 1.3, 17.08], [2.04, 5.9, 17.08], [2.04, 3.16, 18.03], [2.04, 0.41, 18.88], [0.0, 5.0, 18.93], [2.04, 6.82, 19.82], [0.0, 8.65, 20.72], [2.04, 4.09, 20.78], [2.04, 1.34, 21.61], [2.04, 7.75, 22.54], [-0.0, 3.21, 22.59], [2.04, 5.02, 23.56], [2.04, 2.34, 24.16], [6.13, 6.94, 2.25], [6.13, 0.48, 2.86], [4.08, 7.82, 3.82], [6.12, 3.22, 3.88], [6.13, 5.96, 4.8], [6.12, 8.72, 5.64], [4.08, 4.15, 5.7], [6.12, 2.32, 6.59], [4.07, 0.5, 7.52], [6.13, 5.07, 7.53], [6.11, 7.84, 8.37], [6.12, 1.41, 9.31], [4.11, 5.97, 9.35], [6.16, 4.2, 10.28], [6.17, 6.89, 10.92], [4.18, 2.38, 11.18], [6.15, 0.55, 11.95], [6.26, 3.05, 12.91], [6.19, 7.55, 13.43], [6.11, 5.06, 14.5], [4.1, 6.83, 15.15], [6.09, 2.21, 15.42], [6.16, 8.64, 16.1], [4.1, 1.3, 17.08], [6.14, 5.9, 17.11], [6.13, 3.17, 18.03], [6.13, 0.42, 18.87], [4.08, 5.0, 18.93], [6.13, 6.82, 19.82], [4.09, 8.65, 20.72], [6.13, 4.09, 20.77], [6.13, 1.34, 21.61], [6.13, 7.75, 22.54], [4.09, 3.21, 22.59], [6.13, 5.02, 23.56], [6.13, 2.34, 24.16], [10.22, 6.94, 2.25], [10.22, 0.48, 2.86], [8.17, 7.82, 3.82], [10.22, 3.22, 3.88], [10.22, 5.96, 4.8], [10.22, 8.72, 5.64], [8.17, 4.15, 5.68], [10.22, 2.32, 6.59], [8.17, 0.5, 7.46], [10.22, 5.07, 7.53], [10.23, 7.84, 8.37], [10.22, 1.41, 9.31], [8.17, 5.97, 9.33], [10.18, 4.2, 10.28], [10.17, 6.89, 10.91], [8.17, 2.32, 11.18], [10.19, 0.56, 11.95], [10.08, 3.06, 12.9], [10.15, 7.55, 13.43], [10.23, 5.06, 14.5], [8.17, 6.8, 15.18], [10.26, 2.21, 15.41], [10.19, 8.64, 16.1], [8.17, 1.32, 17.04], [10.21, 5.9, 17.11], [10.22, 3.17, 18.02], [10.22, 0.42, 18.87], [8.17, 4.99, 18.92], [10.22, 6.82, 19.82], [8.17, 8.66, 20.72], [10.22, 4.09, 20.77], [10.22, 1.34, 21.61], [10.22, 7.75, 22.54], [8.17, 3.21, 22.59], [10.21, 5.02, 23.56], [10.22, 2.35, 24.16], [0.48, 3.1, 13.58]], "top_of_the_easiest_route_A": [[0.0, 8.48, 0.87], [0.0, 3.91, 25.54], [4.09, 8.48, 0.87], [4.09, 3.91, 25.54], [8.17, 8.48, 0.87], [8.17, 3.91, 25.54], [2.04, 1.54, 0.22], [2.04, 4.02, 1.26], [0.0, 2.27, 1.93], [0.0, 6.84, 24.49], [2.04, 8.59, 25.15], [2.04, 6.11, 26.2], [6.13, 1.54, 0.22], [6.13, 4.02, 1.26], [4.09, 2.27, 1.93], [4.09, 6.84, 24.49], [6.13, 8.59, 25.15], [6.13, 6.11, 26.2], [10.22, 1.54, 0.22], [10.22, 4.02, 1.26], [8.17, 2.27, 1.93], [8.17, 6.84, 24.49], [10.22, 8.59, 25.15], [10.22, 6.11, 26.2], [0.0, 5.04, 2.96], [0.0, 1.4, 4.73], [0.0, 6.87, 6.58], [-0.0, 3.21, 8.42], [-0.01, 8.7, 10.18], [-0.03, 5.33, 12.34], [-0.01, 0.58, 14.1], [0.01, 4.08, 16.18], [-0.0, 7.74, 17.96], [-0.01, 2.27, 19.82], [-0.01, 5.94, 21.68], [-0.0, 0.45, 23.44], [4.09, 5.04, 2.96], [4.08, 1.4, 4.74], [4.08, 6.88, 6.59], [4.09, 3.21, 8.48], [4.08, 8.72, 10.25], [4.09, 5.43, 12.31], [4.09, 0.41, 14.16], [4.09, 4.14, 16.39], [4.09, 7.73, 17.98], [4.09, 2.28, 19.84], [4.09, 5.95, 21.7], [4.09, 0.46, 23.45], [8.17, 5.04, 2.96], [8.17, 1.4, 4.73], [8.17, 6.87, 6.58], [8.18, 3.21, 8.42], [8.18, 8.7, 10.18], [8.2, 5.33, 12.33], [8.18, 0.58, 14.1], [8.16, 4.08, 16.18], [8.18, 7.74, 17.96], [8.18, 2.27, 19.82], [8.18, 5.94, 21.68], [8.18, 0.45, 23.44], [2.05, 6.93, 2.25], [2.05, 0.47, 2.85], [0.0, 7.81, 3.82], [2.04, 3.21, 3.88], [2.04, 5.94, 4.8], [2.04, 8.71, 5.64], [0.0, 4.13, 5.68], [2.05, 2.31, 6.6], [0.01, 0.48, 7.47], [2.05, 5.05, 7.54], [2.05, 7.82, 8.37], [2.04, 1.41, 9.33], [-0.0, 5.94, 9.35], [2.01, 4.15, 10.33], [2.01, 6.84, 10.92], [-0.08, 2.29, 11.17], [2.02, 0.56, 11.95], [4.08, 3.18, 13.88], [2.02, 7.54, 13.42], [2.1, 5.04, 14.5], [-0.01, 6.83, 15.15], [2.08, 2.21, 15.43], [2.04, 8.66, 16.1], [-0.0, 1.33, 17.04], [2.02, 5.93, 17.13], [2.02, 3.18, 18.06], [2.04, 0.44, 18.88], [-0.01, 5.01, 18.93], [2.04, 6.84, 19.84], [-0.0, 8.67, 20.72], [2.04, 4.11, 20.79], [2.04, 1.35, 21.62], [2.04, 7.76, 22.54], [-0.0, 3.22, 22.59], [2.04, 5.02, 23.56], [2.04, 2.35, 24.17], [6.13, 6.93, 2.25], [6.13, 0.47, 2.85], [4.09, 7.81, 3.82], [6.12, 3.21, 3.88], [6.13, 5.94, 4.8], [6.13, 8.71, 5.64], [4.08, 4.13, 5.7], [6.12, 2.31, 6.6], [4.09, 0.49, 7.5], [6.13, 5.05, 7.54], [6.12, 7.82, 8.37], [6.14, 1.41, 9.33], [4.09, 5.96, 9.35], [6.16, 4.15, 10.33], [6.16, 6.84, 10.92], [4.08, 2.34, 11.33], [6.16, 0.56, 11.96], [6.5, 3.04, 12.92], [6.16, 7.54, 13.42], [6.08, 5.04, 14.5], [4.09, 6.84, 15.19], [6.09, 2.21, 15.43], [6.14, 8.66, 16.1], [4.09, 1.32, 17.1], [6.15, 5.93, 17.13], [6.15, 3.18, 18.06], [6.13, 0.44, 18.88], [4.09, 5.03, 19.0], [6.14, 6.84, 19.84], [4.09, 8.67, 20.73], [6.14, 4.11, 20.79], [6.13, 1.35, 21.62], [6.13, 7.76, 22.54], [4.09, 3.22, 22.6], [6.13, 5.02, 23.56], [6.13, 2.35, 24.17], [10.22, 6.93, 2.25], [10.22, 0.47, 2.85], [8.17, 7.81, 3.82], [10.22, 3.21, 3.87], [10.22, 5.94, 4.79], [10.22, 8.7, 5.63], [8.17, 4.13, 5.68], [10.22, 2.3, 6.57], [8.16, 0.48, 7.47], [10.22, 5.04, 7.53], [10.22, 7.81, 8.35], [10.22, 1.39, 9.27], [8.18, 5.94, 9.35], [10.22, 4.16, 10.3], [10.21, 6.84, 10.92], [8.25, 2.29, 11.17], [10.22, 0.53, 11.93], [10.21, 3.03, 12.96], [10.22, 7.57, 13.42], [10.22, 5.1, 14.49], [8.18, 6.83, 15.15], [10.22, 2.19, 15.45], [10.22, 8.65, 16.07], [8.17, 1.33, 17.04], [10.22, 5.91, 17.1], [10.22, 3.19, 18.02], [10.22, 0.44, 18.85], [8.18, 5.01, 18.93], [10.22, 6.84, 19.82], [8.18, 8.67, 20.72], [10.22, 4.11, 20.77], [10.22, 1.35, 21.61], [10.22, 7.76, 22.54], [8.18, 3.22, 22.59], [10.21, 5.02, 23.56], [10.22, 2.35, 24.16], [1.67, 3.04, 12.92]]}, "run_times": ["search for forms and paths on the learned potential PET-MAD (169 atoms): 2,830 s on 16 vCPUs (AMD EPYC).", "r²SCAN relaxations of forms, paths and saddles in the DFT code, 32 runs (109 to 169 atoms): 80 to 1,383 s each on 8 vCPUs (AMD EPYC, Intel Xeon).", "search for forms and paths on the learned potential PET-MAD, 15 runs (109 to 169 atoms): 2 to 4,010 s each on 8 vCPUs (AMD EPYC, Intel Xeon).", "r²SCAN single point, with a search for lower electronic states, in the DFT code, 10 runs (169 atoms): 21 to 28 s each on one H200.", "PBEsol stresses of the perfect crystal, for its lattice, in the DFT code (4 atoms): 5 s on 16 vCPUs (AMD EPYC).", "PBEsol single point, with a search for lower electronic states, in the DFT code, 4 runs (168 to 169 atoms): 14 to 16 s each on one H200.", "RPBE stresses of the perfect crystal, for its lattice, in the DFT code (4 atoms): 5 s on 16 vCPUs (AMD EPYC).", "RPBE single point, with a search for lower electronic states, in the DFT code, 4 runs (168 to 169 atoms): 15 to 24 s each on one H200.", "r²SCAN single point, with a search for lower electronic states, in the DFT code (168 atoms): 498 s on 16 vCPUs (AMD EPYC).", "r²SCAN single point, with a search for lower electronic states, in the DFT code, 4 runs (108 to 109 atoms): 149 to 346 s each on 8 vCPUs (AMD EPYC).", "PBEsol single point, with a search for lower electronic states, in the DFT code, 3 runs (108 to 109 atoms): 85 to 124 s each on 8 vCPUs (AMD EPYC).", "RPBE single point, with a search for lower electronic states, in the DFT code, 3 runs (108 to 109 atoms): 95 to 136 s each on 8 vCPUs (AMD EPYC)."]}